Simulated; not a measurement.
{"series": "Reactions of GeH4 in the gas: exchange at Ge–H", "what_changes": "the other molecule", "about": "These values are gathered from the members' own records, and the series may have further members that aren't given here. A pair of members is compared in the methods that have both. The methods disagree on it if two put it in opposite orders, each by more than any stated margin, and it's otherwise too close to tell if one is within that margin. Signs are counted likewise. A percentage is null where the mean size is within the margin. Agreement between methods doesn't show that they're right.", "quantities": [{"quantity": "the reaction's enthalpy at 298 K, in kJ/mol", "methods_and_checks": ["Single points in def2-TZVPD in PySCF, on ωB97X-D3(BJ) structures (or in a few cases ωB97X-V's) that the learned potential OrbMol-v2 proposed, with harmonic thermal terms. Each is one reaction of free molecules in the gas, which was listed by rule, and the pair may react faster in another way. Against measurements on small molecules, ωB97M-V missed three of our five marks. Its reaction enthalpies are off by 7 kJ/mol on average (8%) in 27 cases with no transition metal, which passed, and by 20 (24%) in 14 with one, which missed. Its 16 rates of abstraction are off threefold on average, which passed. Its 12 other rates are off twentyfold, and their changes between like cases by 106%, which missed. The worst are its only two of transition metals: Ti(NMe2)4 with NH3 is ten million times too slow, for no known reason, and Fe(CO)4 with H2, which changes spin, 20,000 times too fast. Its 20 activation energies are off by 7 kJ/mol (42%), which missed. In that order CCSD(T), which lacks that Ti case, is off by 6%, 16%, elevenfold, eightfold and 21%. Four more cases have no calculated rate. Nearly all the rates are of silanes and germanes, and none is of Mo, W, Ru, Rh or Ir, nor of an exchange between centres, a silylation, an addition to an oxo or a transfer of O."], "members": [{"member": "GeH4 + (CH3)2NNH2 → GeH3NHN(CH3)2 + H2", "ωB97M-V": 9.7, "PW6B95-D3(BJ)": 10.4, "PBE0-D3(BJ)": 13.1, "r²SCAN-D4": 7.9}, {"member": "GeH4 + (CH3)3CNH2 → GeH3NHC(CH3)3 + H2", "ωB97M-V": 13.9, "PW6B95-D3(BJ)": 13.7, "PBE0-D3(BJ)": 17.0, "r²SCAN-D4": 12.7}, {"member": "GeH4 + Al(C2H5)3 → GeH3CH2CH3 + AlH(C2H5)2", "ωB97M-V": 9.1, "PW6B95-D3(BJ)": 9.0, "PBE0-D3(BJ)": 8.7, "r²SCAN-D4": 10.7}, {"member": "GeH4 + Al(CH3)2Cl → GeH3Cl + AlH(CH3)2", "ωB97M-V": 106.9, "PW6B95-D3(BJ)": 105.9, "PBE0-D3(BJ)": 106.3, "r²SCAN-D4": 111.0}, {"member": "GeH4 + Al(CH3)3 → GeH3CH3 + AlH(CH3)2", "ωB97M-V": 17.0, "PW6B95-D3(BJ)": 16.5, "PBE0-D3(BJ)": 16.4, "r²SCAN-D4": 19.0}, {"member": "GeH4 + Al(N(CH3)2)3 → GeH3N(CH3)2 + AlH(N(CH3)2)2", "ωB97M-V": 78.0, "PW6B95-D3(BJ)": 80.0, "PBE0-D3(BJ)": 76.6, "r²SCAN-D4": 80.9}, {"member": "GeH4 + AlCl3 → GeH3Cl + AlHCl2", "ωB97M-V": 78.8, "PW6B95-D3(BJ)": 78.0, "PBE0-D3(BJ)": 78.4, "r²SCAN-D4": 84.1}, {"member": "GeH4 + AlI3 → GeH3I + AlHI2", "ωB97M-V": 62.3, "PW6B95-D3(BJ)": 64.2, "PBE0-D3(BJ)": 63.9, "r²SCAN-D4": 65.5}, {"member": "GeH4 + BCl3 → GeH3Cl + BHCl2", "ωB97M-V": 8.0, "PW6B95-D3(BJ)": 6.7, "PBE0-D3(BJ)": 9.6, "r²SCAN-D4": 12.1}, {"member": "GeH4 + CH3C(O)OH → GeH3OC(CH3)(O) + H2", "ωB97M-V": -23.5, "PW6B95-D3(BJ)": -24.1, "PBE0-D3(BJ)": -16.9, "r²SCAN-D4": -26.4}, {"member": "GeH4 + CH3CH(CH3)OH → GeH3OCH(CH3)2 + H2", "ωB97M-V": -11.2, "PW6B95-D3(BJ)": -11.7, "PBE0-D3(BJ)": -5.8, "r²SCAN-D4": -14.9}, {"member": "GeH4 + CH3CH2OH → GeH3OCH2CH3 + H2", "ωB97M-V": -12.6, "PW6B95-D3(BJ)": -13.0, "PBE0-D3(BJ)": -7.4, "r²SCAN-D4": -17.1}, {"member": "GeH4 + CH3OH → GeH3OCH3 + H2", "ωB97M-V": -11.8, "PW6B95-D3(BJ)": -12.1, "PBE0-D3(BJ)": -6.4, "r²SCAN-D4": -16.2}, {"member": "GeH4 + CH3SH → GeH3SCH3 + H2", "ωB97M-V": -25.6, "PW6B95-D3(BJ)": -28.9, "PBE0-D3(BJ)": -28.7, "r²SCAN-D4": -31.6}, {"member": "GeH4 + H2O2 → GeH3OOH + H2", "ωB97M-V": -12.0, "PW6B95-D3(BJ)": -12.6, "PBE0-D3(BJ)": -5.6, "r²SCAN-D4": -18.2}, {"member": "GeH4 + HBr → GeH3Br + H2", "ωB97M-V": -60.7, "PW6B95-D3(BJ)": -64.5, "PBE0-D3(BJ)": -61.8, "r²SCAN-D4": -64.5}, {"member": "GeH4 + HCOOH → GeH3OCHO + H2", "ωB97M-V": -24.3, "PW6B95-D3(BJ)": -24.9, "PBE0-D3(BJ)": -17.8, "r²SCAN-D4": -27.4}, {"member": "GeH4 + HCl → GeH3Cl + H2", "ωB97M-V": -53.2, "PW6B95-D3(BJ)": -56.5, "PBE0-D3(BJ)": -52.8, "r²SCAN-D4": -57.1}, {"member": "GeH4 + HI → GeH3I + H2", "ωB97M-V": -60.9, "PW6B95-D3(BJ)": -65.9, "PBE0-D3(BJ)": -64.6, "r²SCAN-D4": -65.6}, {"member": "GeH4 + HN(CH3)2 → GeH3N(CH3)2 + H2", "ωB97M-V": 11.4, "PW6B95-D3(BJ)": 12.7, "PBE0-D3(BJ)": 14.6, "r²SCAN-D4": 9.1}, {"member": "GeH4 + N2H4 → GeH3NHNH2 + H2", "ωB97M-V": 12.7, "PW6B95-D3(BJ)": 13.4, "PBE0-D3(BJ)": 16.0, "r²SCAN-D4": 9.9}, {"member": "GeH4 + PH3 → GeH3PH2 + H2", "ωB97M-V": -5.0, "PW6B95-D3(BJ)": -9.2, "PBE0-D3(BJ)": -11.4, "r²SCAN-D4": -12.2}, {"member": "GeH4 + Si2Cl6 → GeH3SiCl3 + SiHCl3", "ωB97M-V": -19.3, "PW6B95-D3(BJ)": -16.0, "PBE0-D3(BJ)": -13.9, "r²SCAN-D4": -15.6}, {"member": "GeH4 + Si2H6 → GeH3SiH3 + SiH4", "ωB97M-V": -16.0, "PW6B95-D3(BJ)": -13.5, "PBE0-D3(BJ)": -11.4, "r²SCAN-D4": -12.8}, {"member": "GeH4 + SiCl4 → GeH3Cl + SiHCl3", "ωB97M-V": 22.6, "PW6B95-D3(BJ)": 19.9, "PBE0-D3(BJ)": 21.0, "r²SCAN-D4": 23.9}, {"member": "GeH4 + SiH2Cl2 → GeH3Cl + SiH3Cl", "ωB97M-V": 29.0, "PW6B95-D3(BJ)": 27.2, "PBE0-D3(BJ)": 28.2, "r²SCAN-D4": 30.7}, {"member": "GeH4 + SiH2Cl2 → GeH3SiHCl2 + H2", "ωB97M-V": 2.6, "PW6B95-D3(BJ)": -2.5, "PBE0-D3(BJ)": -6.2, "r²SCAN-D4": -5.1}, {"member": "GeH4 + SiH2I2 → GeH3I + SiH3I", "ωB97M-V": 0.6, "PW6B95-D3(BJ)": 1.3, "PBE0-D3(BJ)": 2.3, "r²SCAN-D4": 2.7}, {"member": "GeH4 + SiH3N(CH3)2 → GeH3N(CH3)2 + SiH4", "ωB97M-V": 46.3, "PW6B95-D3(BJ)": 46.6, "PBE0-D3(BJ)": 45.7, "r²SCAN-D4": 45.7}, {"member": "GeH4 + SiH4 → GeH3SiH3 + H2", "ωB97M-V": 2.4, "PW6B95-D3(BJ)": -2.6, "PBE0-D3(BJ)": -6.7, "r²SCAN-D4": -6.2}, {"member": "GeH4 + SiHCl3 → GeH3SiCl3 + H2", "ωB97M-V": -0.1, "PW6B95-D3(BJ)": -5.3, "PBE0-D3(BJ)": -8.7, "r²SCAN-D4": -7.2}, {"member": "GeH4 + TiCl4 → GeH3Cl + TiHCl3", "ωB97M-V": 94.7, "PW6B95-D3(BJ)": 106.8, "PBE0-D3(BJ)": 108.5, "r²SCAN-D4": 121.5}, {"member": "GeH4 + Zn(C2H5)2 → GeH3CH2CH3 + ZnH(C2H5)", "ωB97M-V": -12.5, "PW6B95-D3(BJ)": -9.5, "PBE0-D3(BJ)": -10.8, "r²SCAN-D4": -9.1}], "agreement": {"margin": 4.0, "all methods": {"on_each_member's_sign": {"agree": 29, "disagree": 0, "too_close_to_tell": 4}, "on_each_pair's_order": {"agree": 448, "disagree": 8, "too_close_to_tell": 72}}, "PW6B95-D3(BJ) against ωB97M-V": {"on_each_member's_sign": {"agree": 29, "disagree": 0, "too_close_to_tell": 4}, "on_each_pair's_order": {"agree": 475, "disagree": 0, "too_close_to_tell": 53}, "mean_difference": -0.539, "mean_absolute_difference_as_percent_of_the_mean_size": 7.8, "mean_absolute_difference_in_changes_between_members_as_percent_of_their_mean_size": 7.7}, "PBE0-D3(BJ) against ωB97M-V": {"on_each_member's_sign": {"agree": 29, "disagree": 0, "too_close_to_tell": 4}, "on_each_pair's_order": {"agree": 460, "disagree": 3, "too_close_to_tell": 65}, "mean_difference": 0.973, "mean_absolute_difference_as_percent_of_the_mean_size": 13.3, "mean_absolute_difference_in_changes_between_members_as_percent_of_their_mean_size": 12.4}, "r²SCAN-D4 against ωB97M-V": {"on_each_member's_sign": {"agree": 29, "disagree": 0, "too_close_to_tell": 4}, "on_each_pair's_order": {"agree": 473, "disagree": 1, "too_close_to_tell": 54}, "mean_difference": -0.518, "mean_absolute_difference_as_percent_of_the_mean_size": 15.5, "mean_absolute_difference_in_changes_between_members_as_percent_of_their_mean_size": 14.0}}}, {"quantity": "the enthalpy of the fastest path's highest saddle over the free reactants at 298 K, in kJ/mol", "methods_and_checks": ["Single points in def2-TZVPD in PySCF, on ωB97X-D3(BJ) structures (or in a few cases ωB97X-V's) that the learned potential OrbMol-v2 proposed, with harmonic thermal terms. Each is one reaction of free molecules in the gas, which was listed by rule, and the pair may react faster in another way. Against measurements on small molecules, ωB97M-V missed three of our five marks. Its reaction enthalpies are off by 7 kJ/mol on average (8%) in 27 cases with no transition metal, which passed, and by 20 (24%) in 14 with one, which missed. Its 16 rates of abstraction are off threefold on average, which passed. Its 12 other rates are off twentyfold, and their changes between like cases by 106%, which missed. The worst are its only two of transition metals: Ti(NMe2)4 with NH3 is ten million times too slow, for no known reason, and Fe(CO)4 with H2, which changes spin, 20,000 times too fast. Its 20 activation energies are off by 7 kJ/mol (42%), which missed. In that order CCSD(T), which lacks that Ti case, is off by 6%, 16%, elevenfold, eightfold and 21%. Four more cases have no calculated rate. Nearly all the rates are of silanes and germanes, and none is of Mo, W, Ru, Rh or Ir, nor of an exchange between centres, a silylation, an addition to an oxo or a transfer of O."], "members": [{"member": "GeH4 + (CH3)2NNH2 → GeH3NHN(CH3)2 + H2", "ωB97M-V": 201.8, "PW6B95-D3(BJ)": 201.3, "PBE0-D3(BJ)": 188.0, "r²SCAN-D4": 186.3}, {"member": "GeH4 + (CH3)3CNH2 → GeH3NHC(CH3)3 + H2", "ωB97M-V": 194.0, "PW6B95-D3(BJ)": 192.9, "PBE0-D3(BJ)": 180.1, "r²SCAN-D4": 179.9}, {"member": "GeH4 + Al(C2H5)3 → GeH3CH2CH3 + AlH(C2H5)2", "ωB97M-V": 104.5, "PW6B95-D3(BJ)": 91.1, "PBE0-D3(BJ)": 89.4, "r²SCAN-D4": 90.6}, {"member": "GeH4 + Al(CH3)2Cl → GeH3Cl + AlH(CH3)2", "ωB97M-V": 100.6, "PW6B95-D3(BJ)": 91.3, "PBE0-D3(BJ)": 88.5, "r²SCAN-D4": 91.9}, {"member": "GeH4 + Al(CH3)3 → GeH3CH3 + AlH(CH3)2", "ωB97M-V": 113.6, "PW6B95-D3(BJ)": 103.2, "PBE0-D3(BJ)": 98.5, "r²SCAN-D4": 99.0}, {"member": "GeH4 + Al(N(CH3)2)3 → GeH3N(CH3)2 + AlH(N(CH3)2)2", "ωB97M-V": 51.3, "PW6B95-D3(BJ)": 46.1, "PBE0-D3(BJ)": 40.5, "r²SCAN-D4": 43.9}, {"member": "GeH4 + AlCl3 → GeH3Cl + AlHCl2", "ωB97M-V": 79.2, "PW6B95-D3(BJ)": 70.2, "PBE0-D3(BJ)": 67.3, "r²SCAN-D4": 72.5}, {"member": "GeH4 + AlI3 → GeH3I + AlHI2", "ωB97M-V": 85.7, "PW6B95-D3(BJ)": 73.8, "PBE0-D3(BJ)": 70.5, "r²SCAN-D4": 78.5}, {"member": "GeH4 + BCl3 → GeH3Cl + BHCl2", "ωB97M-V": 106.1, "PW6B95-D3(BJ)": 99.5, "PBE0-D3(BJ)": 93.5, "r²SCAN-D4": 101.1}, {"member": "GeH4 + CH3C(O)OH → GeH3OC(CH3)(O) + H2", "ωB97M-V": 149.4, "PW6B95-D3(BJ)": 145.3, "PBE0-D3(BJ)": 136.2, "r²SCAN-D4": 127.0}, {"member": "GeH4 + CH3CH(CH3)OH → GeH3OCH(CH3)2 + H2", "ωB97M-V": 175.3, "PW6B95-D3(BJ)": 174.9, "PBE0-D3(BJ)": 165.9, "r²SCAN-D4": 159.7}, {"member": "GeH4 + CH3CH2OH → GeH3OCH2CH3 + H2", "ωB97M-V": 174.4, "PW6B95-D3(BJ)": 174.4, "PBE0-D3(BJ)": 165.2, "r²SCAN-D4": 158.4}, {"member": "GeH4 + CH3OH → GeH3OCH3 + H2", "ωB97M-V": 174.1, "PW6B95-D3(BJ)": 174.0, "PBE0-D3(BJ)": 165.1, "r²SCAN-D4": 158.0}, {"member": "GeH4 + CH3SH → GeH3SCH3 + H2", "ωB97M-V": 217.1, "PW6B95-D3(BJ)": 205.2, "PBE0-D3(BJ)": 191.6, "r²SCAN-D4": 188.1}, {"member": "GeH4 + H2O2 → GeH3OOH + H2", "ωB97M-V": 176.2, "PW6B95-D3(BJ)": 172.7, "PBE0-D3(BJ)": 164.5, "r²SCAN-D4": 152.0}, {"member": "GeH4 + HBr → GeH3Br + H2", "ωB97M-V": 161.8, "PW6B95-D3(BJ)": 152.3, "PBE0-D3(BJ)": 144.7, "r²SCAN-D4": 144.0}, {"member": "GeH4 + HCOOH → GeH3OCHO + H2", "ωB97M-V": 153.7, "PW6B95-D3(BJ)": 149.1, "PBE0-D3(BJ)": 141.0, "r²SCAN-D4": 132.1}, {"member": "GeH4 + HCl → GeH3Cl + H2", "ωB97M-V": 169.0, "PW6B95-D3(BJ)": 160.7, "PBE0-D3(BJ)": 153.7, "r²SCAN-D4": 151.1}, {"member": "GeH4 + HI → GeH3I + H2", "ωB97M-V": 166.7, "PW6B95-D3(BJ)": 155.3, "PBE0-D3(BJ)": 146.5, "r²SCAN-D4": 147.8}, {"member": "GeH4 + HN(CH3)2 → GeH3N(CH3)2 + H2", "ωB97M-V": 177.4, "PW6B95-D3(BJ)": 179.6, "PBE0-D3(BJ)": 165.3, "r²SCAN-D4": 162.7}, {"member": "GeH4 + N2H4 → GeH3NHNH2 + H2", "ωB97M-V": 195.2, "PW6B95-D3(BJ)": 194.2, "PBE0-D3(BJ)": 180.5, "r²SCAN-D4": 176.3}, {"member": "GeH4 + PH3 → GeH3PH2 + H2", "ωB97M-V": 258.6, "PW6B95-D3(BJ)": 242.8, "PBE0-D3(BJ)": 226.8, "r²SCAN-D4": 225.1}, {"member": "GeH4 + Si2Cl6 → GeH3SiCl3 + SiHCl3", "ωB97M-V": 268.8, "PW6B95-D3(BJ)": 250.1, "PBE0-D3(BJ)": 251.8, "r²SCAN-D4": 261.4}, {"member": "GeH4 + Si2H6 → GeH3SiH3 + SiH4", "ωB97M-V": 293.5, "PW6B95-D3(BJ)": 280.6, "PBE0-D3(BJ)": 273.9, "r²SCAN-D4": 280.2}, {"member": "GeH4 + SiCl4 → GeH3Cl + SiHCl3", "ωB97M-V": 202.0, "PW6B95-D3(BJ)": 189.2, "PBE0-D3(BJ)": 184.8, "r²SCAN-D4": 190.4}, {"member": "GeH4 + SiH2Cl2 → GeH3Cl + SiH3Cl", "ωB97M-V": 185.2, "PW6B95-D3(BJ)": 173.9, "PBE0-D3(BJ)": 170.9, "r²SCAN-D4": 176.2}, {"member": "GeH4 + SiH2Cl2 → GeH3SiHCl2 + H2", "ωB97M-V": 265.7, "PW6B95-D3(BJ)": 250.7, "PBE0-D3(BJ)": 236.2, "r²SCAN-D4": 236.7}, {"member": "GeH4 + SiH2I2 → GeH3I + SiH3I", "ωB97M-V": 175.5, "PW6B95-D3(BJ)": 163.2, "PBE0-D3(BJ)": 158.9, "r²SCAN-D4": 164.2}, {"member": "GeH4 + SiH3N(CH3)2 → GeH3N(CH3)2 + SiH4", "ωB97M-V": 139.8, "PW6B95-D3(BJ)": 135.6, "PBE0-D3(BJ)": 127.1, "r²SCAN-D4": 127.8}, {"member": "GeH4 + SiH4 → GeH3SiH3 + H2", "ωB97M-V": 295.0, "PW6B95-D3(BJ)": 281.4, "PBE0-D3(BJ)": 266.3, "r²SCAN-D4": 266.6}, {"member": "GeH4 + SiHCl3 → GeH3SiCl3 + H2", "ωB97M-V": 280.2, "PW6B95-D3(BJ)": 264.0, "PBE0-D3(BJ)": 249.1, "r²SCAN-D4": 250.4}, {"member": "GeH4 + TiCl4 → GeH3Cl + TiHCl3", "ωB97M-V": 142.0, "PW6B95-D3(BJ)": 134.3, "PBE0-D3(BJ)": 132.1, "r²SCAN-D4": 140.5}, {"member": "GeH4 + Zn(C2H5)2 → GeH3CH2CH3 + ZnH(C2H5)", "ωB97M-V": 150.4, "PW6B95-D3(BJ)": 144.4, "PBE0-D3(BJ)": 138.6, "r²SCAN-D4": 134.4}], "agreement": {"margin": 4.0, "all methods": {"on_each_member's_sign": {"agree": 33, "disagree": 0}, "on_each_pair's_order": {"agree": 479, "disagree": 11, "too_close_to_tell": 38}}, "PW6B95-D3(BJ) against ωB97M-V": {"on_each_member's_sign": {"agree": 33, "disagree": 0}, "on_each_pair's_order": {"agree": 489, "disagree": 2, "too_close_to_tell": 37}, "mean_difference": -8.08, "mean_absolute_difference_as_percent_of_the_mean_size": 4.7, "mean_absolute_difference_in_changes_between_members_as_percent_of_their_mean_size": 9.2}, "PBE0-D3(BJ) against ωB97M-V": {"on_each_member's_sign": {"agree": 33, "disagree": 0}, "on_each_pair's_order": {"agree": 498, "disagree": 0, "too_close_to_tell": 30}, "mean_difference": -16.1, "mean_absolute_difference_as_percent_of_the_mean_size": 9.2, "mean_absolute_difference_in_changes_between_members_as_percent_of_their_mean_size": 9.4}, "r²SCAN-D4 against ωB97M-V": {"on_each_member's_sign": {"agree": 33, "disagree": 0}, "on_each_pair's_order": {"agree": 490, "disagree": 4, "too_close_to_tell": 34}, "mean_difference": -16.0, "mean_absolute_difference_as_percent_of_the_mean_size": 9.1, "mean_absolute_difference_in_changes_between_members_as_percent_of_their_mean_size": 12.7}}}]}